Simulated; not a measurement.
{"formula": "KTaSiS5", "space_group": "P-1", "property": "effective masses", "method": {"name": "r²SCAN without spin–orbit coupling or phonons, as the bare bands' conductivity masses, averaged over each edge's carriers at 300 K", "program": "The DFT code and BoltzTraP2 26.3.1", "known_error": "In our tests against HSE06 with spin–orbit coupling, r²SCAN's mean masses were 8% off for the electrons of 12 semiconductors and 13% off for the holes of nine, which were mostly too light."}, "notes": ["A carrier's mass is the harmonic mean over directions.", "The distance to the next band is the least at one k-point, among the states within 0.1 eV of the edge.", "Values are capped at 50 mₑ. A heavier mass is only rough, and the interpolation's noise can make it far too light.", "Coordinates of k are in the reciprocal axes of the conventional cell.", "The remaining notes are on the crystal's structure and ground state.", "The gap in r²SCAN is typically 20 to 30% too narrow, by our tests."], "caution": "Some of these results are doubtful; see the notes after them.", "values": {"electron_mass_mₑ": 0.43, "electron_masses_by_direction_mₑ": {"at 3° from a": 0.17, "at 18° from b": 0.98, "normal to the ab plane": "over 50"}, "electron_density_of_states_mass_mₑ": 1.5, "effective_density_of_conduction_states_at_300_K_per_cm3": 4.5e+19, "conduction_bottom_at": "Γ", "distance_to_the_next_conduction_band_eV": 0.89, "hole_mass_mₑ": 1.2, "hole_masses_by_direction_mₑ": {"at 4° from a": 0.65, "at 15° from the normal to the ab plane": 1.7, "at 22° from b": 3.3}, "hole_density_of_states_mass_mₑ": 3.4, "effective_density_of_valence_states_at_300_K_per_cm3": 1.6e+20, "valence_top_at": "near k = (0.41, 0.18, 0.39)", "distance_to_the_next_valence_band_eV": 0.03}, "structure": {"cell": {"a": 6.957, "b": 7.034, "c": 8.919, "alpha": 69.5, "beta": 79.5, "gamma": 74.7}, "sites": [["K", "2i", 0.0803, 0.3628, 0.3107], ["Ta", "2i", 0.2603, 0.9725, 0.9946], ["Si", "2i", 0.485, 0.6975, 0.38], ["S", "2i", 0.0672, 0.7632, 0.9714], ["S", "2i", 0.2082, 0.8759, 0.2973], ["S", "2i", 0.2704, 0.1566, 0.6979], ["S", "2i", 0.4304, 0.2484, 0.0063], ["S", "2i", 0.4465, 0.6114, 0.6395]], "relaxed_in": "r²SCAN", "starting_structure": "a guess, made by putting other elements into another crystal's structure, and relaxing or resizing it with learned potentials"}, "ground_state": {"method": "r²SCAN", "program": "dft", "energy_above_hull_meV_per_atom": 0, "magnetic_order": "none"}, "notes_on_the_results": {"notes": ["Electrons, whose edge lies at Γ: 0.17 mₑ at 3° from a, 0.98 at 18° from b and 790 normal to the ab plane, with a harmonic mean of 0.43. Their density-of-states mass, with all bands and valleys, is 1.49 mₑ. At the edge's own wavevector, the next band lies 0.98 eV higher. Among the states within 0.1 eV of the edge, that vertical distance falls to about 0.89 eV.", "HSE06 puts the valence top at Γ, so the holes' masses may differ from these."]}, "run_times": {"this_property": ["r²SCAN single point with band energies, 5 runs (16 atoms, 24 k-points): from 5 s (bands at 74 k-points) to 30 s (bands at 280 k-points) on 16 vCPUs, summing to 70 s.", "r²SCAN single point with band energies (16 atoms, 24 k-points, bands at 1 k-point): 17 s on 4 vCPUs (Intel Xeon).", "BoltzTraP2, band interpolation and Boltzmann transport (16 atoms, 6 bands, 588 irreducible k-points): 7 s on 4 vCPUs (Intel Xeon).", "Together these used 20 vCPU-minutes."]}}